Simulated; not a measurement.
{"property": "how strain changes a point defect's energies", "host": "SiGe ordered as zinc blende", "formula": "SiGe", "defect": "a vacancy of Ge paired with an interstitial O", "symbol": "v_Ge–O_i", "method": "Plane-wave PAW DFT, in a supercell of 256 sites with one k-point away from Γ, Gaussian smearing of 0.01 eV and no symmetry, at 0 K and without vibrations, dispersion or spin–orbit coupling. Each charge starts from its own lowest site, structure and spin, which a search of many sites, rebonded shapes and random moves had found in r²SCAN and HSE06, without strain and with an older build. Other low shapes or spins were tried again here, and any that came lower was taken. HSE06 relaxed the atoms to 0.005 eV/Å without strain, and to 0.01 at each strain of the series. DD-r²SCAN and r²SCAN each moved the atoms again, without strain. Each method has its own lattice and elastic constants, and its cutoff's middle is 510 eV in HSE06, 570 eV in DD-r²SCAN and 570 eV in r²SCAN. DD-r²SCAN is a dielectric-dependent global hybrid on r²SCAN, whose 7.7% of exact exchange is the inverse of r²SCAN's optical permittivity. G₀W₀ gives only the slope of the host's gap, on r²SCAN's orbitals and lattice and among 6×6×6 k-points. Each relaxed cell was searched for lower electronic states. A strained one starts from the unstrained structure and magnetic order, so another form may come lower under strain. Dipoles come from the stress less the perfect supercell's, averaged over the defect's own symmetry.", "known_error": "Against measurements, and as a share of their mean size, HSE06 missed the volumes of 12 dopants in Si, Ge, GaAs and diamond by 20% on average, the pressure shifts of 16 levels in Si, Ge, GaAs and InP by 19%, and the traceless dipoles of 6 defects in Si and diamond by 26%, with every clear sign right. Most of those levels' shifts are largely the band's own. No other host was checked, and so no oxide or nitride.", "definitions": "Strain and stress are positive in tension. The conventional cell's a lies along x and its b in the plane of x and y, and tensors are listed as xx, yy, zz, yz, xz and xy. The elastic dipole is minus the formation energy's slope in the strain, with the atoms' chemical potentials fixed. The relaxation volume is that energy's slope in the pressure, where 1 Å³ is 6.24 meV/GPa. It's the crystal's change of volume at a fixed number of sites. An atom's listed neighbours are only its nearest, and may leave out bonds that are over about a tenth longer. So these volumes and the series leave out the new site that a vacancy's atom may take elsewhere, which its formation volume and enthalpy would include. Under biaxial strain the crystal is a film on the named plane with a free face, and under uniaxial stress a bar along the named direction with free sides, both by linear elasticity. Slopes are for the printed orientation under each equivalent plane or direction. The series takes at each sign the one that lowers the energy most, as if the defect could turn.", "notes": ["By the search it can also take the charge -2 and -1, at which it wasn't strained."], "host_crystal": {"space_group": "F-43m", "a_b_c_Å": {"HSE06": [5.551, 5.551, 5.551], "DD-r²SCAN": [5.538, 5.538, 5.538], "r²SCAN": [5.547, 5.547, 5.547]}, "volume_per_atom_Å3": {"HSE06": 21.38, "DD-r²SCAN": 21.24, "r²SCAN": 21.33}, "bulk_modulus_GPa": {"HSE06": 85, "DD-r²SCAN": 87, "r²SCAN": 84}, "elastic_constants_in_HSE06_GPa": {"C11": 150, "C12": 53, "C44": 76}, "band_gap_eV": {"HSE06": 1.1, "DD-r²SCAN": 1.08, "r²SCAN": 0.77}, "gap_under_pressure_meV_per_GPa": {"HSE06": -17.4, "DD-r²SCAN": -16.5, "r²SCAN": -17.6, "G₀W₀": -11.4}}, "states": [{"charge": 0, "net_spin_μB": 0, "structure_in_HSE06": {"point_group_within_0.04_Å": "mm2", "in_words": "One O lies between the sites, with 2 Si at 1.68 Å. A site of Ge, which in the perfect crystal has 4 neighbours at a mean 2.40 Å, is empty, with 4 Si at 2.12 to 2.26 Å from its middle. The host's other largest moves are Si by 0.47 Å, Si by 0.47 Å, Si by 0.38 Å and Si by 0.38 Å.", "nearest_atoms_Å": ["O -0.58 0.00 0.00", "Si -0.99 -1.15 -1.15", "Si -0.99 1.15 1.15", "Si 2.07 1.07 -1.07", "Si 2.07 -1.07 1.07"]}, "Bader_charges_and_volumes_in_HSE06": "O -1.72 e and 16.0 Å³; the perfect host's Ge -0.29 e and 23.2 Å³; the perfect host's Si +0.29 e and 19.5 Å³", "elastic_dipole_eV": {"HSE06": [3.4, -16.0, -16.0, 1.0, 0.0, 0.0], "DD-r²SCAN": [3.8, -15.2, -15.2, 0.5, 0.0, 0.0], "r²SCAN": [3.7, -14.3, -14.3, 0.2, 0.0, 0.0]}, "relaxation_volume_Å3": {"HSE06": -18.0, "DD-r²SCAN": -16.3, "r²SCAN": -15.8}, "slopes_of_the_formation_energy": {"meV_per_%_of_biaxial_strain": {"(0 0 1), (0 1 0)": {"HSE06": 13, "DD-r²SCAN": 7, "r²SCAN": 6}, "(1 0 0)": {"HSE06": 345, "DD-r²SCAN": 330, "r²SCAN": 312}}, "meV_per_%_of_strain_under_uniaxial_stress": {"[1 1 0], [1 -1 0], [1 0 -1], [1 0 1]": {"HSE06": 6, "DD-r²SCAN": 3, "r²SCAN": 3}, "[0 1 1]": {"HSE06": 156, "DD-r²SCAN": 154, "r²SCAN": 148}, "[0 1 -1]": {"HSE06": 176, "DD-r²SCAN": 164, "r²SCAN": 153}}}}], "agreement_of_the_methods": "Each of the defect's volumes and slopes has 3 methods. Of the 5 that aren't close to zero, they agree on every sign, and their range is a median 12% of the largest size.", "series_in_HSE06": {"hydrostatic_pressure": {"volume_change_%": [-1.5, 0.0, 1.5], "pressure_GPa": [1.32, 0.0, -1.23], "band_gap_eV": [1.074, 1.096, 1.118], "charge_0": {"change_in_formation_energy_meV": [-153, 0, 133], "mean_distance_from_O_to_its_2_nearest_Si_Å": [1.682, 1.683, 1.684], "mean_distance_from_an_empty_site_of_Ge_to_its_neighbours_Å": [2.167, 2.194, 2.225]}}, "biaxial_strain_on_(0 0 1)_unless_another_is_named": {"strain_%": [-2.0, -1.0, 0.0, 1.0, 2.0], "stress_GPa": [-3.53, -1.71, 0.0, 1.6, 3.09], "volume_change_per_unit_strain": 1.29, "band_gap_eV": [0.855, 0.978, 1.096, 0.923, 0.756], "charge_0": {"plane": ["(1 0 0)", "(1 0 0)", null, "(0 0 1)", "(0 0 1)"], "change_in_formation_energy_meV": [-775, -368, 0, 6, -2], "mean_distance_from_O_to_its_2_nearest_Si_Å": [1.678, 1.681, 1.683, 1.684, 1.685], "mean_distance_from_an_empty_site_of_Ge_to_its_neighbours_Å": [2.162, 2.174, 2.194, 2.217, 2.242]}}, "uniaxial_stress_along_[1 1 0]_unless_another_is_named": {"strain_%": [-1.0, 0.0, 1.0], "stress_GPa": [-1.62, 0.0, 1.55], "volume_change_per_unit_strain": 0.62, "band_gap_eV": [0.99, 1.096, 1.006], "charge_0": {"direction": ["[0 1 -1]", null, "[1 1 0]"], "change_in_formation_energy_meV": [-189, 0, 1], "mean_distance_from_O_to_its_2_nearest_Si_Å": [1.685, 1.683, 1.684], "mean_distance_from_an_empty_site_of_Ge_to_its_neighbours_Å": [2.177, 2.194, 2.205]}}}, "run_times": ["r²SCAN relaxation and search for lower states of the perfect supercell, in the DFT code (256 atoms): 176 s on 32 vCPUs (AMD EPYC).", "r²SCAN relaxation, in the DFT code, 2 runs (256 atoms): 171 to 198 s each on 16 vCPUs (AMD EPYC).", "HSE06 relaxation and search for lower states of the perfect supercell, in the DFT code (256 atoms): 78 s on one H200.", "HSE06 relaxation and search for lower states, in the DFT code (256 atoms): 89 s on one H200.", "HSE06 relaxations and searches for lower states under strain of the perfect supercell, in the DFT code, 4 runs (256 atoms): 139 to 271 s each on one H200.", "HSE06 relaxations and searches for lower states under strain of the perfect supercell, in the DFT code (256 atoms): 154 s on one H100.", "HSE06 relaxations and searches for lower states under strain, in the DFT code (256 atoms): 658 s on one H200.", "DD-r²SCAN relaxation and search for lower states of the perfect supercell, in the DFT code (256 atoms): 102 s on one H200.", "DD-r²SCAN relaxation and search for lower states, in the DFT code (256 atoms): 109 s on one H200.", "r²SCAN relaxation and search for lower states, in the DFT code (256 atoms): 327 s on 32 vCPUs (AMD EPYC)."]}